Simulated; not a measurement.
{"series": "Pairs of Fe on a site of Ga with a defect on a site of O in β-Ga2O3, at the charge +1", "what_changes": "the partner", "about": "These values are gathered from the members' own records, and the series may have further members that aren't given here. A pair of members is compared in the methods that have both. The methods disagree on it if two put it in opposite orders, each by more than any stated margin, and it's otherwise too close to tell if one is within that margin. Signs are counted likewise. A percentage is null where the mean size is within the margin. Agreement between methods doesn't show that they're right.", "quantities": [{"quantity": "the relaxation volume with the Fermi level tied to the conduction band's edge, in Å³", "methods_and_checks": ["Plane-wave PAW DFT, from supercells' stresses, with each method on its own lattice. Against measurements, and as a share of their mean size, HSE06 missed the volumes of 12 dopants in Si, Ge, GaAs and diamond by 20% on average, the pressure shifts of 16 levels in Si, Ge, GaAs and InP by 19%, and the traceless dipoles of 6 defects in Si and diamond by 26%, with every clear sign right. Most of those levels' shifts are largely the band's own. No other host was checked, and so no oxide or nitride."], "members": [{"member": "C on a site of O", "HSE06": 13.4, "DD-r²SCAN": 13.6, "r²SCAN": 12.0}, {"member": "Cl on a site of O", "HSE06": 18.7, "DD-r²SCAN": 18.5, "r²SCAN": 18.6}, {"member": "F on a site of O", "HSE06": 10.6, "DD-r²SCAN": 10.3, "r²SCAN": 10.1}], "agreement": {"margin": 0.7, "all methods": {"on_each_member's_sign": {"agree": 3, "disagree": 0}, "on_each_pair's_order": {"agree": 3, "disagree": 0}}, "DD-r²SCAN against HSE06": {"on_each_member's_sign": {"agree": 3, "disagree": 0}, "on_each_pair's_order": {"agree": 3, "disagree": 0}, "mean_difference": -0.1, "mean_absolute_difference_as_percent_of_the_mean_size": 1.6, "mean_absolute_difference_in_changes_between_members_as_percent_of_their_mean_size": 6.2}, "r²SCAN against HSE06": {"on_each_member's_sign": {"agree": 3, "disagree": 0}, "on_each_pair's_order": {"agree": 3, "disagree": 0}, "mean_difference": -0.667, "mean_absolute_difference_as_percent_of_the_mean_size": 4.7, "mean_absolute_difference_in_changes_between_members_as_percent_of_their_mean_size": 16.0}}}]}